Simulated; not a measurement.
{"material": "amorphous Ge₂₃Sb₁₈Te₅₉", "family": "chalcogenide glasses", "design": {"Ge": 23, "As": 0, "Sb": 18, "Si": 0, "Ga": 0, "chalcogens": {"Te": 100}}, "nominal_atomic_percent": {"Ge": 23, "Sb": 18, "Te": 59.0}, "method": "One small cell of this glass, which a learned potential quenched from the melt. r²SCAN-D3 in the DFT code relaxed the atoms without spin, in a cell whose volume the potential had set, and HSE06 was run on the result. A gap lies between a cell's highest filled and lowest empty levels at Γ. The gap without tail states leaves about four orbitals per hundred atoms out of each band. The formation energy is from the elements' crystals, with no correction. The quench is many orders of magnitude faster than any real melt's, and the glass has no hydrogen or pores, so a deposited film may be denser or lighter. This composition may crystallise or unmix when it is really melted. In tests r²SCAN-D3 lowered the potential's resting cells by 20 to 75 meV/atom, so the potential's structures are approximate.", "check_against_measurements": "None of these values has been checked against measurements.", "atoms_in_the_cell": {"Ge": 18, "Sb": 14, "Te": 46}, "shows_crystalline_order": false, "formation_energy_ev_per_atom": 0.026, "r2scan_gap_ev": 0.301, "r2scan_gap_without_tail_states_ev": 0.891, "hse06_gap_ev": 0.423, "hse06_gap_without_tail_states_ev": 1.148, "relaxation": {"converged": true, "steps": 27, "energy_change_ev": -2.167, "largest_force_left_ev_per_angstrom": 0.025}, "structure_from_the_learned_potential": {"cubic_cell_side_angstrom": 13.676, "positions_angstrom": {"Ge": [[11.023, 5.544, 3.998], [7.111, 7.303, 12.825], [3.357, 8.25, 5.671], [2.788, 0.886, 0.757], [6.161, 4.967, 12.268], [11.918, 4.47, 6.27], [10.556, 11.404, 11.369], [2.306, 5.036, 5.613], [7.378, 10.713, 0.557], [10.519, 7.798, 0.351], [9.395, 1.633, 12.442], [2.27, 6.721, 8.906], [6.079, 2.136, 9.181], [10.136, 5.082, 0.162], [8.296, 3.033, 5.076], [8.181, 12.314, 10.963], [9.729, 5.637, 10.146], [7.855, 10.786, 7.695]], "Sb": [[13.499, 5.213, 9.707], [1.123, 11.265, 8.656], [10.684, 9.388, 5.887], [4.136, 13.172, 10.737], [9.452, 13.331, 5.189], [2.792, 10.801, 4.671], [2.999, 1.379, 4.365], [0.158, 9.727, 12.363], [13.053, 13.464, 13.383], [5.759, 5.467, 6.919], [0.595, 6.76, 1.814], [6.795, 10.035, 4.395], [4.431, 8.419, 1.698], [2.308, 3.307, 11.094]], "Te": [[4.814, 2.091, 11.898], [7.199, 4.707, 9.726], [1.727, 9.383, 1.65], [7.88, 3.594, 0.311], [3.175, 12.231, 13.191], [2.442, 9.51, 10.496], [1.575, 0.215, 9.853], [7.236, 13.295, 13.161], [10.346, 11.652, 7.744], [4.616, 2.079, 2.187], [9.478, 10.862, 3.664], [3.736, 5.711, 0.89], [5.986, 2.493, 6.206], [11.155, 3.896, 11.604], [0.862, 2.518, 13.489], [3.347, 5.994, 11.697], [9.242, 7.978, 11.384], [1.069, 3.418, 4.016], [5.333, 9.293, 12.753], [8.396, 5.469, 4.182], [5.489, 11.537, 2.341], [4.647, 8.071, 8.012], [11.325, 6.448, 8.082], [13.627, 3.045, 7.901], [13.284, 6.968, 12.8], [11.744, 4.028, 1.991], [13.486, 13.516, 6.384], [7.961, 7.799, 1.602], [11.866, 7.892, 3.053], [10.058, 2.687, 6.96], [11.186, 10.714, 0.177], [12.168, 9.728, 9.997], [3.339, 4.226, 7.963], [0.938, 7.22, 6.311], [8.236, 1.296, 3.134], [6.537, 10.613, 9.909], [8.131, 8.315, 6.827], [4.402, 6.085, 4.31], [3.55, 11.899, 7.166], [6.567, 12.411, 6.037], [11.737, 0.079, 10.891], [8.397, 0.747, 9.402], [1.425, 13.367, 2.701], [12.034, 0.528, 4.085], [0.006, 10.836, 5.418], [10.787, 0.79, 0.992]]}}, "structure_relaxed_by_dft": {"cubic_cell_side_angstrom": 13.676, "positions_angstrom": {"Ge": [[10.54, 5.679, 3.965], [7.027, 6.959, 12.681], [3.197, 8.146, 5.581], [3.112, 0.889, 0.827], [5.97, 4.639, 12.411], [11.72, 4.74, 6.214], [10.659, 11.63, 11.437], [1.725, 4.546, 6.108], [7.269, 10.531, 0.076], [10.456, 7.848, 0.152], [9.502, 1.757, 12.445], [2.019, 7.003, 8.84], [6.18, 1.889, 9.115], [10.23, 5.102, 0.17], [7.937, 3.232, 5.129], [8.366, 12.484, 10.75], [9.709, 5.08, 10.015], [8.01, 10.53, 7.572]], "Sb": [[0.02, 5.223, 9.675], [0.887, 11.613, 8.898], [11.063, 9.419, 5.882], [4.294, 13.159, 10.787], [9.51, 13.556, 5.68], [2.943, 10.742, 4.714], [2.816, 1.3, 4.501], [0.003, 9.797, 12.552], [13.263, 13.568, 13.466], [5.677, 5.689, 6.891], [0.539, 6.763, 1.909], [7.439, 10.039, 3.963], [4.518, 8.283, 1.555], [2.223, 3.168, 11.136]], "Te": [[4.74, 2.001, 12.081], [6.859, 4.472, 9.844], [1.822, 9.358, 1.804], [8.021, 3.504, 0.305], [3.034, 12.315, 13.154], [2.282, 9.996, 10.715], [2.055, 0.585, 9.449], [7.087, 13.186, 12.897], [10.475, 11.464, 7.836], [4.814, 1.901, 2.528], [10.13, 11.337, 3.877], [3.291, 5.61, 0.944], [5.767, 2.368, 6.333], [11.425, 3.691, 11.895], [1.025, 2.453, 0.014], [3.237, 5.892, 11.781], [9.106, 7.53, 11.154], [0.935, 3.302, 3.836], [5.188, 8.93, 12.518], [7.838, 5.417, 3.696], [5.662, 11.309, 2.152], [4.819, 8.36, 7.645], [11.543, 6.578, 8.283], [13.595, 3.158, 7.742], [13.263, 7.025, 12.882], [11.709, 4.133, 2.12], [0.111, 13.481, 6.218], [7.882, 7.747, 1.394], [11.381, 8.005, 2.877], [9.542, 3.527, 7.166], [10.753, 10.911, 0.279], [11.935, 9.628, 10.29], [3.464, 4.722, 8.459], [0.788, 7.176, 6.261], [8.657, 1.414, 3.411], [6.834, 10.575, 9.848], [8.477, 8.186, 6.555], [4.163, 5.978, 4.418], [3.387, 11.537, 7.394], [6.597, 11.946, 5.81], [12.358, 13.583, 10.779], [8.762, 0.833, 9.13], [1.563, 13.306, 2.587], [11.881, 1.137, 4.69], [0.091, 10.972, 4.938], [10.858, 0.798, 0.911]]}}, "run_times": ["a learned potential's quench at 0.5 K/ps in LAMMPS, 4 melts to a run, 4 runs (400 atoms): 5,570 to 6,731 s each on 4 vCPUs (AMD EPYC).", "a learned potential's quench of 6 small cells in LAMMPS (78 atoms): 208 s on 4 vCPUs (AMD EPYC).", "r²SCAN-D3 relaxation, 6 runs (78 to 79 atoms): 244 to 568 s each on 16 vCPUs (AMD EPYC, Intel Xeon).", "r²SCAN-D3 single point, 6 runs (78 to 79 atoms): 9 to 31 s each on 16 vCPUs (AMD EPYC, Intel Xeon).", "HSE06 single point, 6 runs (78 to 79 atoms): 25 to 118 s each on 16 vCPUs (AMD EPYC, Intel Xeon)."]}